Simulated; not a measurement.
{"formula": "Ra3P2S8", "space_group": "P-3m1", "property": "effective masses", "method": {"name": "r²SCAN+rVV10 without spin–orbit coupling or phonons, as the bare bands' conductivity masses, averaged over each edge's carriers at 300 K", "program": "The DFT code and BoltzTraP2 26.3.1", "known_error": "In our tests against HSE06 with spin–orbit coupling, r²SCAN's mean masses were 8% off for the electrons of 12 semiconductors and 13% off for the holes of nine, which were mostly too light."}, "notes": ["A carrier's mass is the harmonic mean over directions.", "The distance to the next band is the least at one k-point, among the states within 0.1 eV of the edge.", "The remaining notes are on the crystal's structure and ground state.", "Nearly all the compounds of Ra from which the hull is built are copies of like elements' compounds, so a missing competing phase is likelier than usual.", "The gap in r²SCAN+rVV10 is typically 20 to 30% too narrow, by our tests."], "structure": {"cell": {"a": 6.723, "c": 8.872}, "sites": [["Ra", "1a", 0, 0, 0], ["Ra", "2d", "1/3", "2/3", 0.3654], ["P", "2d", "1/3", "2/3", 0.7807], ["S", "2d", "1/3", "2/3", 0.0078], ["S", "6i", 0.1706, 0.8294, 0.6928]], "relaxed_in": "r²SCAN+rVV10", "starting_structure": "a guess, made by putting other elements into another crystal's structure, with its cell estimated from like compounds, by learned potentials and a fit to DFT's volumes"}, "values": {"electron_mass_mₑ": 0.5, "electron_masses_by_direction_mₑ": {"in the ab plane": 0.43, "along c": 0.72}, "electron_density_of_states_mass_mₑ": 0.49, "effective_density_of_conduction_states_at_300_K_per_cm3": 8.6e+18, "conduction_bottom_at": "A", "distance_to_the_next_conduction_band_eV": 0.51, "hole_mass_mₑ": 1.1, "hole_masses_by_direction_mₑ": {"in the ab plane": 0.76, "along c": 14}, "hole_density_of_states_mass_mₑ": 2.0, "effective_density_of_valence_states_at_300_K_per_cm3": 7.1e+19, "valence_top_at": "Γ", "distance_to_the_next_valence_band_eV": 0.15}, "ground_state": {"method": "r²SCAN+rVV10", "program": "dft", "energy_above_hull_meV_per_atom": 0, "magnetic_order": "none"}, "notes_on_the_results": {"notes": ["The valence band comes within 0.02 eV of its top at A too."]}, "run_times": {"this_property": ["r²SCAN+rVV10 single point with band energies, 2 runs (13 atoms, 36 k-points): 35 s (bands at 8 k-points) and 37 s (bands at 24 k-points) on 4 vCPUs (Intel Xeon).", "r²SCAN+rVV10 single point with band energies, 4 runs (13 atoms, 36 k-points): from 26 s (bands at 134 k-points) to 48 s (bands at 320 k-points) on 16 vCPUs (Intel Xeon), summing to 2.6 min.", "BoltzTraP2, band interpolation and Boltzmann transport (13 atoms, 9 bands, 361 irreducible k-points): 10 s on 4 vCPUs (Intel Xeon).", "Together these used 47 vCPU-minutes."]}}